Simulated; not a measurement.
{"material": "P4₂/mnm CrO₂(100) on Ia-3 Y₂O₃(110)", "family": "metals on semiconductors and insulators", "design": {"substrate": "Y2O3", "film": "CrO2", "fit": 1}, "method": "One abrupt interface between two stoichiometric slabs in vacuum, at 0 K, with the film strained to the substrate. Indices are on the axes of each space group's standard setting. Each crystal was relaxed beforehand in r²SCAN+rVV10 in VASP. The learned potential PET-MAD ranked its faces and endings, and with D3 chose the arrangement, and but for magnetic metals and some other magnets set the film's thinning and inner displacements and each slab's far face, which DFT holds as they are. r²SCAN+rVV10 in our DFT code (PAW, 480 eV, dipole correction) relaxed up to 6 Å on each side of the interface, and the same atoms of each slab alone, for up to three pairs of endings. The values are those of the pair with the highest work of separation less the cost of its two cuts, which is the potential's less what the bare slabs gain in DFT. Band edges are those of the unstrained bulk crystals in HSE06, plus any spin–orbit shift from r²SCAN in VASP, lined up by the atoms' potentials in each slab's middle, and followed to the interface along any field there.", "check_against_measurements": {"summary": "The barriers were compared with published measurements on 249 pairs, whatever face was measured and with a pair's two barriers related by its measured gap, and were 0.45 eV off for electrons and 0.53 for holes (root mean square), with the largest misses on wide gaps. Their differences between two substrates under one metal beat predicting none, though for electrons only narrowly without the gaps of over 5 eV, but those between two metals on one substrate didn't: they were 0.44 eV off against 0.38, though 70% of those measured at 0.2 eV or more had the right sign. The works were compared with those of 62 pairs, mostly from liquid drops on ceramics or glass and then raised by 28% (the median by which the solid metals' calculated surface energies exceed their liquids' measured surface tensions), and were 0.76 J/m² too high on average, most of all on nitrides, SiC and diamond, and their differences were worse than predicting none (1.04 against 0.54 J/m²). The dipole is unchecked. Where two metals' barriers were calculated to differ by 0.65 eV or more, the measured difference was typically a third of that, so a ranking of metals is the calculation's, and may not hold in real contacts. The 25 electron barriers that were calculated at 0.6 eV or less, with 1.5 eV or more for holes, were 0.5 eV too low on average. About a fifth of the library was added after this comparison: most of its magnets, ordered alloys and semimetals, every crystal of over 24 atoms, and those with Pr, Nd or a noble gas. Eleven electron barriers with those metals, seven of them Cr's, were then 0.77 eV off, or 0.43 without Cr on BN, which was 2.2 eV too low. Three more were stopped unfinished.", "properties": {"electron barrier": {"bar": "missed, with an error in a change of substrate of 0.63 eV, against a bar of 0.40 and 1.31 for predicting no change", "least_change_taken_as_resolved": "0.65 eV"}, "hole barrier": {"bar": "missed, with an error in a change of substrate of 0.80 eV, against a bar of 0.40 and 1.71 for predicting no change", "least_change_taken_as_resolved": "0.8 eV"}}, "failed": {"a barrier's change between two metals on one substrate": "an error of 0.44 eV, against a bar of 0.40 and 0.38 for predicting no change", "work of separation": "an error in a change of 1.04 J/m², against a bar of 0.45 and 0.54 for predicting no change"}}, "known_limit": "Against measurements of liquid metals on crystals with a gap, this method's works of separation did worse than predicting no change. They are those of ideal, clean faces, and can be many times the measured ones, above all on diamond, SiC and nitrides.", "warnings": ["r²SCAN often makes a magnetic metal's moments too large, as it may CrO₂'s.", "Only those faces of Y₂O₃ that have small cells were tried, so it may have one of lower energy.", "Nothing tests how far the two crystals would react in time, or whether this interface could be grown. Other faces, endings or oxygen contents can give very different values."], "caution": "Some of these results are doubtful; see the notes after them.", "substrate": {"formula": "Y2O3", "space_group": "Ia-3", "lattice_lengths_A": [10.585, 10.585, 10.585], "face": "(110)", "cells_in_the_ending": 1, "outer_planes_before_relaxing": "YO₃, Y₃O₂ at 0.4 Å, O at 0.6 Å, Y₃O₃ at 2.1 Å", "on_the_relaxed_bare_face": "each element's outermost atom lies at a depth of 0.0 Å for O and 0.2 Å for Y", "hse06_gap_eV": 5.68, "r2scan_rvv10_gap_without_spin_orbit_coupling_eV": 4.61, "spin_orbit_coupling_included": true, "bare_ionisation_energy_eV": 6.09, "bare_electron_affinity_eV": 0.42}, "film": {"formula": "CrO2", "space_group": "P4_2/mnm", "lattice_lengths_A": [4.406, 4.406, 2.914], "face": "(100)", "cells_in_the_ending": 1, "outer_planes_before_relaxing": "O, Cr at 0.9 Å, O at 1.7 Å, O at 2.2 Å", "on_the_relaxed_bare_face": "each element's outermost atom lies at a depth of 0.0 Å for O and 0.9 Å for Cr", "note": "The lattice lengths are the unstrained crystal's, and the bare levels the strained film's.", "bare_work_function_eV": 6.33}, "fit": "6 cells of CrO₂(100) on 1 of Y₂O₃(110), with [001] along [1-1-1], in 79.2 Å² and 208 atoms; the film is strained by +4.9% and −1.9% in the plane and −1.6% along its normal", "values": {"electron_barrier_eV": 3.34, "hole_barrier_eV": 2.34, "work_of_separation_J_per_m2": 1.29, "shortest_distance_across_A": 1.77, "interface_dipole_eV": 2.58}, "standard_errors": {"electron_barrier_eV": 0.55, "hole_barrier_eV": 0.55, "interface_dipole_eV": 0.46, "shortest_distance_across_A": 0.04}, "definitions": {"electron_barrier_eV": "The substrate's conduction edge less the Fermi level.", "hole_barrier_eV": "The Fermi level less the substrate's valence edge.", "work_of_separation_J_per_m2": "The energy to part the interface into two relaxed slabs, with the film still strained.", "shortest_distance_across_A": "The shortest distance between an atom of the substrate and one of the film.", "interface_dipole_eV": "How far joining raises the film's levels against the substrate's, from where a common vacuum level puts them.", "standard_errors": "Rough allowances for tied endings, a field in a slab, charge in r²SCAN's bands or a semimetal's gap on the k-mesh. They aren't statistical, and leave out the method's own error."}, "search": ["the learned potential PET-MAD, with D3's dispersion, relaxed 64 placings of 2 pairs of endings, and has a work of separation of 0.81 J/m² for this one", "Y₂O₃ ends, before relaxing and in one cell of its face, in YO₃, Y₃O₂ at 0.4 Å, O at 0.6 Å, Y₃O₃ at 2.1 Å", "CrO₂ ends, before relaxing and in one cell of its face, in O, Cr at 0.9 Å, O at 1.7 Å, O at 2.2 Å", "the potential has no spin, and was given V in place of Cr", "in the search, magnetic CrO₂ kept its bulk's structure throughout"], "other_endings": ["in the same DFT with Y₂O₃ ending in Y₃O₃, YO₃ at 0.4 Å, YO₃ at 1.9 Å, Y₃O₂ at 2.2 Å, which ranks 0.01 J/m² behind: electron barrier 4.43 eV, hole barrier 1.24 eV, dipole +1.65 eV and work of separation 1.28 J/m², with a bare ionisation energy of 5.92 eV for Y₂O₃ and Cr–O nearest across (its joined cell's furthest atom, of O, moved 1.79 Å; less sure, for a rearranged joined cell, the start of a reaction or of mixing, an unsettled relaxation and moments that reversed or collapsed)", "another pair of endings ties with the first, in this ranking or in the potential's alone, so its values could have come first"], "bonding": "shortest distance across 1.77 Å (Cr–O, the film's atom first); contacts within 1.17 times their covalent radii and 0.7 Å of both atoms' shortest: Cr–O 2.5 per nm² at 1.77–1.96 Å, O–Y 6.3 per nm² at 2.22–2.53 Å", "magnetism": ["bulk CrO₂ is ferromagnetic, with 2.3 µB on Cr and 2.0 µB for each formula unit, which came lowest from 7 collinear starts in VASP's r²SCAN before it was relaxed, by 91 meV for each magnetic atom; longer and non-collinear orders weren't tried, and the real crystal's may differ", "in our DFT code's spheres, which differ from VASP's, its magnetic atoms nearest the interface have 0.9 to 2.2 µB on Cr, against 1.7 µB on Cr at the bare face; inside the slab they have 1.8 µB on Cr", "with spins started as in the bulk, the joined cell has 72.0 µB, and its parts 72.0"], "moments_of_the_structures_atoms_bohr_magnetons": [-0.0, 0.0, -0.0, 0.0, -0.0, -0.0, 0.0, -0.0, 0.0, 0.0, 0.0, 0.0, -0.0, -0.0, -0.0, -0.0, -0.0, 0.0, 0.0, -0.0, 0.0, -0.0, 0.0, 0.0, 0.0, -0.0, 0.0, -0.0, 0.0, 0.0, -0.0, 0.0, 0.0, -0.0, -0.0, 0.0, -0.0, -0.0, -0.0, -0.0, -0.0, -0.0, -0.0, -0.0, -0.0, -0.0, -0.0, -0.0, -0.0, 0.0, -0.0, -0.0, -0.0, -0.0, 0.0, 0.0, -0.0, -0.0, 0.0, -0.0, -0.0, -0.0, -0.0, -0.0, -0.0, 0.0, -0.0, -0.0, -0.0, 0.0, -0.0, -0.0, -0.0, -0.0, -0.0, 0.0, -0.0, -0.0, 0.0, -0.0, -0.0, -0.0, -0.02, -0.0, 0.0, 0.0, -0.0, -0.0, -0.0, -0.0, -0.01, 0.0, -0.01, -0.01, 0.0, 0.0, -0.02, -0.04, 0.0, -0.19, -0.36, 1.97, -0.11, -0.1, 1.84, -0.13, -0.13, 1.84, -0.12, -0.12, 1.87, -0.12, -0.12, 1.99, -0.06, -0.04, 0.92, -0.25, -0.36, 1.97, -0.11, -0.1, 1.84, -0.13, -0.13, 1.84, -0.12, -0.11, 1.88, -0.12, -0.11, 1.85, -0.06, -0.12, 1.2, -0.11, -0.36, 1.97, -0.11, -0.1, 1.83, -0.13, -0.13, 1.85, -0.11, -0.12, 1.89, -0.12, -0.09, 1.87, -0.12, -0.06, 1.5, -0.08, -0.36, 1.97, -0.11, -0.1, 1.84, -0.13, -0.13, 1.84, -0.12, -0.11, 1.82, -0.11, -0.12, 1.93, -0.04, -0.15, 2.19, 0.04, -0.36, 1.97, -0.11, -0.1, 1.84, -0.13, -0.13, 1.85, -0.12, -0.11, 1.82, -0.12, -0.11, 1.97, -0.06, -0.12, 1.52, -0.01, -0.36, 1.97, -0.11, -0.1, 1.84, -0.13, -0.13, 1.85, -0.12, -0.11, 1.83, -0.13, -0.11, 1.94, -0.07, -0.07, 1.43, -0.04], "structure": {"cell_A": [[9.167, 0.0, 0.0], [-3.056, 8.643, 0.0], [0.0, 0.0, 44.8]], "symbols": "Y O O O Y Y O O O Y O Y O O Y Y O O Y O Y O O O Y Y O O O Y O Y O O Y Y O O Y O Y O O O Y Y O O O Y O Y O O Y Y O O Y O Y O O O Y Y O O O Y O Y O O Y Y O O Y O Y O O O Y Y O O O Y O Y O O Y Y O O Y O O Cr O O Cr O O Cr O O Cr O O Cr O O Cr O O Cr O O Cr O O Cr O O Cr O O Cr O O Cr O O Cr O O Cr O O Cr O O Cr O O Cr O O Cr O O Cr O O Cr O O Cr O O Cr O O Cr O O Cr O O Cr O O Cr O O Cr O O Cr O O Cr O O Cr O O Cr O O Cr O O Cr O O Cr O O Cr O O Cr O", "substrate_atoms": 100, "positions_from_the_learned_potential_A": [[1.74, 5.12, 6.63], [5.42, 8.01, 6.59], [5.15, 0.82, 6.58], [3.93, 5.14, 6.67], [4.38, 2.93, 6.83], [-1.75, 7.26, 6.84], [6.49, 3.27, 6.98], [2.05, 3.07, 6.91], [-0.43, 5.52, 6.79], [7.31, 1.18, 7.0], [-0.76, 8.55, 8.21], [4.39, 6.61, 8.21], [2.04, 6.4, 8.34], [-0.49, 2.27, 8.49], [-1.5, 4.28, 8.46], [1.5, 8.62, 8.52], [6.6, 6.33, 8.61], [4.02, 2.17, 8.85], [1.69, 2.01, 8.81], [6.79, 0.09, 8.86], [-1.33, 7.4, 10.22], [6.59, 3.25, 10.27], [4.07, 5.61, 10.25], [-0.47, 5.26, 10.35], [1.73, 5.68, 10.45], [7.82, 1.37, 10.43], [2.05, 3.47, 10.52], [0.84, 7.84, 10.59], [0.85, 0.79, 10.61], [4.4, 3.39, 10.67], [3.92, 8.64, 11.98], [7.44, 4.46, 12.06], [-2.33, 6.71, 12.06], [3.78, 1.84, 12.22], [4.58, 6.48, 12.3], [1.53, 2.16, 12.3], [-0.73, 2.48, 12.38], [2.33, 6.25, 12.54], [1.73, 8.5, 12.54], [5.25, 4.33, 12.62], [7.84, 0.94, 13.93], [2.19, 3.52, 14.01], [-0.86, 5.12, 14.02], [0.99, 0.85, 14.09], [-1.73, 7.28, 14.17], [4.38, 2.96, 14.17], [0.47, 7.7, 14.26], [5.12, 7.38, 14.33], [5.64, 1.08, 14.34], [1.33, 5.54, 14.42], [5.38, 4.23, 15.72], [1.33, 2.3, 15.8], [8.17, 2.12, 15.81], [2.58, 6.62, 15.96], [4.58, 0.0, 16.04], [-1.53, 4.32, 16.04], [3.53, 2.02, 16.13], [-2.06, 6.52, 16.28], [4.78, 6.34, 16.29], [0.73, 4.41, 16.36], [4.78, 3.1, 17.67], [0.47, 7.56, 17.75], [0.99, 1.27, 17.76], [5.64, 0.94, 17.83], [7.84, 1.36, 17.92], [1.73, 5.68, 17.92], [5.12, 7.79, 18.0], [6.97, 3.52, 18.07], [3.92, 5.13, 18.08], [-1.73, 7.7, 18.16], [0.86, 4.32, 19.46], [4.38, 0.16, 19.56], [3.79, 2.42, 19.55], [6.85, 6.14, 19.69], [1.54, 2.16, 19.79], [4.6, 6.47, 19.8], [2.34, 6.81, 19.87], [8.45, 1.94, 20.0], [-1.31, 4.18, 20.02], [-0.88, 8.63, 20.06], [1.78, 5.29, 21.47], [5.28, 7.83, 21.5], [5.24, 0.89, 21.45], [4.08, 5.19, 21.56], [4.4, 2.97, 21.75], [-1.73, 7.26, 21.73], [6.62, 3.4, 21.8], [2.1, 3.06, 21.8], [-0.46, 5.39, 21.85], [7.49, 1.25, 21.97], [2.37, 0.01, 22.94], [4.4, 6.75, 23.26], [2.14, 6.44, 23.27], [-0.36, 2.35, 23.43], [-1.48, 4.33, 23.46], [1.54, 8.6, 23.43], [6.49, 6.14, 23.69], [3.93, 2.13, 23.84], [1.77, 1.93, 23.6], [6.74, 0.11, 23.59], [6.35, 1.59, 38.22], [7.87, 0.73, 37.36], [3.29, 8.52, 36.51], [7.87, 2.04, 36.05], [6.35, 2.89, 35.2], [4.82, 8.07, 34.34], [6.35, 1.59, 33.88], [7.87, 0.73, 33.03], [3.29, 8.52, 32.17], [7.87, 2.04, 31.72], [6.35, 2.89, 30.86], [4.82, 8.07, 30.01], [6.35, 1.59, 29.55], [7.87, 0.73, 28.69], [3.29, 8.52, 27.84], [7.87, 2.04, 27.38], [6.35, 2.89, 26.53], [4.82, 8.07, 25.67], [3.29, 5.91, 38.22], [4.82, 5.06, 37.36], [3.29, 4.2, 36.51], [4.82, 6.36, 36.05], [3.29, 7.22, 35.2], [4.82, 3.75, 34.34], [3.29, 5.91, 33.88], [4.82, 5.06, 33.03], [3.29, 4.2, 32.17], [4.82, 6.36, 31.72], [3.29, 7.22, 30.86], [4.82, 3.75, 30.01], [3.29, 5.91, 29.55], [4.82, 5.06, 28.69], [3.29, 4.2, 27.84], [4.82, 6.36, 27.38], [3.29, 7.22, 26.53], [4.82, 3.75, 25.67], [0.24, 1.59, 38.22], [1.76, 0.73, 37.36], [-2.82, 8.52, 36.51], [1.76, 2.04, 36.05], [0.24, 2.89, 35.2], [-1.29, 8.07, 34.34], [0.24, 1.59, 33.88], [1.76, 0.73, 33.03], [-2.82, 8.52, 32.17], [1.76, 2.04, 31.72], [0.24, 2.89, 30.86], [-1.29, 8.07, 30.01], [0.24, 1.59, 29.55], [1.76, 0.73, 28.69], [-2.82, 8.52, 27.84], [1.76, 2.04, 27.38], [0.24, 2.89, 26.53], [-1.29, 8.07, 25.67], [6.35, 5.91, 38.22], [-1.29, 5.06, 37.36], [6.35, 4.2, 36.51], [-1.29, 6.36, 36.05], [6.35, 7.22, 35.2], [-1.29, 3.75, 34.34], [6.35, 5.91, 33.88], [-1.29, 5.06, 33.03], [6.35, 4.2, 32.17], [-1.29, 6.36, 31.72], [6.35, 7.22, 30.86], [-1.29, 3.75, 30.01], [6.35, 5.91, 29.55], [-1.29, 5.06, 28.69], [6.35, 4.2, 27.84], [-1.29, 6.36, 27.38], [6.35, 7.22, 26.53], [-1.29, 3.75, 25.67], [3.29, 1.59, 38.22], [4.82, 0.73, 37.36], [0.24, 8.52, 36.51], [4.82, 2.04, 36.05], [3.29, 2.89, 35.2], [1.76, 8.07, 34.34], [3.29, 1.59, 33.88], [4.82, 0.73, 33.03], [0.24, 8.52, 32.17], [4.82, 2.04, 31.72], [3.29, 2.89, 30.86], [1.76, 8.07, 30.01], [3.29, 1.59, 29.55], [4.82, 0.73, 28.69], [0.24, 8.52, 27.84], [4.82, 2.04, 27.38], [3.29, 2.89, 26.53], [1.76, 8.07, 25.67], [0.24, 5.91, 38.22], [1.76, 5.06, 37.36], [0.24, 4.2, 36.51], [1.76, 6.36, 36.05], [0.24, 7.22, 35.2], [1.76, 3.75, 34.34], [0.24, 5.91, 33.88], [1.76, 5.06, 33.03], [0.24, 4.2, 32.17], [1.76, 6.36, 31.72], [0.24, 7.22, 30.86], [1.76, 3.75, 30.01], [0.24, 5.91, 29.55], [1.76, 5.06, 28.69], [0.24, 4.2, 27.84], [1.76, 6.36, 27.38], [0.24, 7.22, 26.53], [1.76, 3.75, 25.67]], "relaxed_positions_A": [[1.74, 5.12, 6.63], [5.42, 8.01, 6.59], [5.15, 0.82, 6.58], [3.93, 5.14, 6.67], [4.38, 2.93, 6.83], [-1.75, 7.26, 6.84], [6.49, 3.27, 6.98], [2.05, 3.07, 6.91], [-0.43, 5.52, 6.79], [7.31, 1.18, 7.0], [-0.76, 8.55, 8.21], [4.39, 6.61, 8.21], [2.04, 6.4, 8.34], [-0.49, 2.27, 8.49], [-1.5, 4.28, 8.46], [1.5, 8.62, 8.52], [6.6, 6.33, 8.61], [4.02, 2.17, 8.85], [1.69, 2.01, 8.81], [6.79, 0.09, 8.86], [-1.33, 7.4, 10.22], [6.59, 3.25, 10.27], [4.07, 5.61, 10.25], [-0.47, 5.26, 10.35], [1.73, 5.68, 10.45], [7.82, 1.37, 10.43], [2.05, 3.47, 10.52], [0.84, 7.84, 10.59], [0.85, 0.79, 10.61], [4.4, 3.39, 10.67], [3.92, 8.64, 11.98], [7.44, 4.46, 12.06], [-2.33, 6.71, 12.06], [3.78, 1.84, 12.22], [4.58, 6.48, 12.3], [1.53, 2.16, 12.3], [-0.73, 2.48, 12.38], [2.33, 6.25, 12.54], [1.73, 8.5, 12.54], [5.25, 4.33, 12.62], [7.84, 0.94, 13.93], [2.19, 3.52, 14.01], [-0.86, 5.12, 14.02], [0.99, 0.85, 14.09], [-1.73, 7.28, 14.17], [4.38, 2.96, 14.17], [0.47, 7.7, 14.26], [5.12, 7.38, 14.33], [5.64, 1.08, 14.34], [1.33, 5.54, 14.42], [5.38, 4.23, 15.72], [1.33, 2.3, 15.8], [8.17, 2.12, 15.81], [2.58, 6.62, 15.96], [4.58, 0.0, 16.04], [-1.53, 4.32, 16.04], [3.53, 2.02, 16.13], [-2.06, 6.52, 16.28], [4.78, 6.34, 16.29], [0.73, 4.41, 16.36], [4.78, 3.1, 17.67], [0.47, 7.56, 17.75], [0.99, 1.27, 17.76], [5.64, 0.94, 17.83], [7.84, 1.36, 17.92], [1.73, 5.68, 17.92], [5.12, 7.79, 18.0], [6.97, 3.52, 18.07], [3.92, 5.13, 18.08], [-1.73, 7.7, 18.16], [0.84, 4.31, 19.5], [4.39, 0.13, 19.56], [3.77, 2.41, 19.53], [6.86, 6.15, 19.69], [1.5, 2.15, 19.78], [4.6, 6.48, 19.79], [2.34, 6.81, 19.87], [8.43, 1.9, 20.01], [-1.34, 4.16, 20.06], [-0.87, 8.63, 20.04], [1.73, 5.27, 21.47], [5.35, 7.76, 21.58], [5.12, 0.88, 21.57], [4.07, 5.17, 21.53], [4.39, 2.98, 21.55], [-1.64, 7.31, 21.62], [6.55, 3.39, 21.77], [2.17, 3.05, 21.84], [-0.55, 5.37, 21.94], [7.4, 1.19, 21.94], [2.41, 0.08, 22.85], [4.34, 6.66, 23.28], [2.13, 6.47, 23.17], [-0.45, 2.32, 23.23], [-1.58, 4.2, 23.59], [1.47, 8.51, 23.64], [6.29, 5.89, 24.39], [3.59, 1.86, 24.72], [1.61, 1.91, 23.58], [6.71, 0.06, 23.62], [6.4, 1.22, 38.05], [7.93, 0.37, 37.19], [3.34, 8.16, 36.34], [7.93, 1.68, 35.88], [6.4, 2.53, 35.03], [4.87, 7.7, 34.17], [6.4, 1.22, 33.71], [7.93, 0.37, 32.86], [3.34, 8.16, 32.0], [7.93, 1.68, 31.55], [6.4, 2.53, 30.69], [4.88, 7.69, 29.85], [6.44, 1.26, 29.31], [7.99, 0.29, 28.51], [3.33, 8.1, 27.77], [7.97, 1.5, 26.85], [6.64, 2.68, 26.32], [4.4, 7.39, 25.42], [3.34, 5.54, 38.05], [4.87, 4.69, 37.19], [3.34, 3.84, 36.34], [4.87, 6.0, 35.88], [3.34, 6.85, 35.03], [4.87, 3.38, 34.17], [3.34, 5.54, 33.71], [4.87, 4.69, 32.86], [3.34, 3.84, 32.0], [4.87, 6.0, 31.55], [3.34, 6.86, 30.69], [4.86, 3.37, 29.82], [3.34, 5.55, 29.3], [4.85, 4.68, 28.48], [3.34, 3.75, 27.55], [4.87, 5.89, 27.11], [3.23, 6.95, 26.52], [5.92, 2.8, 24.88], [0.29, 1.22, 38.05], [1.82, 0.37, 37.19], [-2.77, 8.16, 36.34], [1.82, 1.68, 35.88], [0.29, 2.53, 35.03], [-1.24, 7.7, 34.17], [0.29, 1.22, 33.71], [1.82, 0.37, 32.86], [-2.77, 8.16, 32.0], [1.82, 1.68, 31.55], [0.29, 2.53, 30.71], [-1.27, 7.67, 29.87], [0.28, 1.22, 29.3], [1.76, 0.29, 28.56], [-2.75, 8.07, 27.6], [1.82, 1.51, 27.09], [0.28, 2.66, 26.54], [-0.93, 7.43, 25.39], [6.4, 5.54, 38.05], [-1.24, 4.69, 37.19], [6.4, 3.84, 36.34], [-1.24, 6.0, 35.88], [6.4, 6.85, 35.03], [-1.24, 3.38, 34.17], [6.4, 5.54, 33.71], [-1.24, 4.69, 32.86], [6.4, 3.84, 32.0], [-1.24, 6.0, 31.55], [6.39, 6.83, 30.72], [-1.24, 3.39, 29.87], [6.37, 5.53, 29.36], [-1.26, 4.73, 28.6], [6.38, 3.77, 27.64], [-1.24, 5.91, 27.15], [6.51, 6.69, 26.16], [-1.08, 3.63, 25.72], [3.34, 1.22, 38.05], [4.87, 0.37, 37.19], [0.29, 8.16, 36.34], [4.87, 1.68, 35.88], [3.34, 2.53, 35.03], [1.82, 7.7, 34.17], [3.34, 1.22, 33.71], [4.87, 0.37, 32.86], [0.29, 8.16, 32.0], [4.87, 1.68, 31.55], [3.35, 2.53, 30.71], [1.82, 7.74, 29.86], [3.31, 1.23, 29.36], [4.87, 0.48, 28.56], [0.27, 8.11, 27.78], [4.85, 1.66, 27.09], [3.24, 2.36, 26.39], [1.78, 7.75, 25.71], [0.29, 5.54, 38.05], [1.82, 4.69, 37.19], [0.29, 3.84, 36.34], [1.82, 6.0, 35.88], [0.29, 6.85, 35.03], [1.82, 3.38, 34.17], [0.29, 5.54, 33.71], [1.82, 4.69, 32.86], [0.29, 3.84, 32.0], [1.82, 6.0, 31.55], [0.3, 6.86, 30.7], [1.84, 3.38, 29.87], [0.31, 5.57, 29.36], [1.86, 4.66, 28.56], [0.3, 3.75, 27.84], [1.79, 5.8, 26.99], [0.29, 6.94, 26.52], [1.54, 3.19, 25.44]], "largest_force_eV_per_A": 0.07}, "notes_on_the_results": {"warnings": ["Of CrO₂'s 36 moments, 1 collapsed in the joined cell. No other order was tried, and the values belong to those states.", "The joined cell has rearranged, moving an atom of O in CrO₂ by 1.4 Å, and another search could end elsewhere.", "The crystals have begun to react or mix, and the values include that. These atoms have lost at least half of their shortest bonds to their own crystal, and are bonded to the other: 1 O of CrO₂ (from Cr to Y)."]}, "run_times": ["structure search with the learned potential PET-MAD and D3 (208 atoms): 368 s on 16 vCPUs (Intel Xeon).", "r²SCAN+rVV10 potentials and edges of a bulk crystal in our DFT code (40 atoms): 9 s on 16 vCPUs (AMD EPYC).", "HSE06 band edges of a bulk crystal in our DFT code (40 atoms): 12 s on 60 vCPUs (AMD EPYC).", "r²SCAN+rVV10 relaxation of a slab in our DFT code, 9 runs (100 to 208 atoms): 61 to 3,992 s each on 16 vCPUs (AMD EPYC, Intel Xeon).", "r²SCAN+rVV10 single point of a slab in our DFT code, 2 runs (208 atoms): 639 to 743 s each on 60 vCPUs (Intel Xeon).", "r²SCAN+rVV10 single point of a slab in our DFT code, 3 runs (100 to 108 atoms): 112 to 248 s each on 16 vCPUs (AMD EPYC, Intel Xeon)."]}